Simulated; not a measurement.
{"material": "Ccce AuSn₄(010) on Fm-3m LaP(100)", "family": "metals on semiconductors and insulators", "design": {"substrate": "LaP", "film": "AuSn4", "fit": 1}, "method": "One abrupt interface between two stoichiometric slabs in vacuum, at 0 K, with the film strained to the substrate. Indices are on the axes of each space group's standard setting. Each crystal was relaxed beforehand in r²SCAN+rVV10 in VASP. The learned potential PET-MAD ranked its faces and endings, and with D3 chose the arrangement, and but for magnetic metals and some other magnets set the film's thinning and inner displacements and each slab's far face, which DFT holds as they are. r²SCAN+rVV10 in our DFT code (PAW, 480 eV, dipole correction) relaxed up to 6 Å on each side of the interface, and the same atoms of each slab alone, for up to three pairs of endings. The values are those of the pair with the highest work of separation less the cost of its two cuts, which is the potential's less what the bare slabs gain in DFT. Band edges are those of the unstrained bulk crystals in HSE06, plus any spin–orbit shift from r²SCAN in VASP, lined up by the atoms' potentials in each slab's middle, and followed to the interface along any field there.", "check_against_measurements": {"summary": "The barriers were compared with published measurements on 249 pairs, whatever face was measured and with a pair's two barriers related by its measured gap, and were 0.45 eV off for electrons and 0.53 for holes (root mean square), with the largest misses on wide gaps. Their differences between two substrates under one metal beat predicting none, though for electrons only narrowly without the gaps of over 5 eV, but those between two metals on one substrate didn't: they were 0.44 eV off against 0.38, though 70% of those measured at 0.2 eV or more had the right sign. The works were compared with those of 62 pairs, mostly from liquid drops on ceramics or glass and then raised by 28% (the median by which the solid metals' calculated surface energies exceed their liquids' measured surface tensions), and were 0.76 J/m² too high on average, most of all on nitrides, SiC and diamond, and their differences were worse than predicting none (1.04 against 0.54 J/m²). The dipole is unchecked. Where two metals' barriers were calculated to differ by 0.65 eV or more, the measured difference was typically a third of that, so a ranking of metals is the calculation's, and may not hold in real contacts. The 25 electron barriers that were calculated at 0.6 eV or less, with 1.5 eV or more for holes, were 0.5 eV too low on average. About a fifth of the library was added after this comparison: most of its magnets, ordered alloys and semimetals, every crystal of over 24 atoms, and those with Pr, Nd or a noble gas. Eleven electron barriers with those metals, seven of them Cr's, were then 0.77 eV off, or 0.43 without Cr on BN, which was 2.2 eV too low. Three more were stopped unfinished.", "properties": {"electron barrier": {"bar": "missed, with an error in a change of substrate of 0.63 eV, against a bar of 0.40 and 1.31 for predicting no change", "least_change_taken_as_resolved": "0.65 eV"}, "hole barrier": {"bar": "missed, with an error in a change of substrate of 0.80 eV, against a bar of 0.40 and 1.71 for predicting no change", "least_change_taken_as_resolved": "0.8 eV"}}, "failed": {"a barrier's change between two metals on one substrate": "an error of 0.44 eV, against a bar of 0.40 and 0.38 for predicting no change", "work of separation": "an error in a change of 1.04 J/m², against a bar of 0.45 and 0.54 for predicting no change"}}, "known_limit": "Against measurements of liquid metals on crystals with a gap, this method's works of separation did worse than predicting no change. They are those of ideal, clean faces, and can be many times the measured ones, above all on diamond, SiC and nitrides. Our DFT code often warns that a k-mesh, which is shifted off Γ, lacks the crystal's symmetry. For 107 bulk crystals with that warning, the HSE06 gaps were within 0.1 eV of VASP's. Its effect on the slabs is untested.", "warnings": ["Nothing tests how far the two crystals would react in time, or whether this interface could be grown. Other faces, endings or oxygen contents can give very different values."], "caution": "Some of these results are doubtful; see the notes after them.", "substrate": {"formula": "LaP", "space_group": "Fm-3m", "lattice_lengths_A": [6.05, 6.05, 6.05], "face": "(100)", "cells_in_the_ending": 1, "outer_planes_before_relaxing": "LaP, LaP at 3.0 Å", "on_the_relaxed_bare_face": "each element's outermost atom lies at a depth of 0.0 Å for P and 0.0 Å for La", "hse06_gap_eV": 0.07, "r2scan_rvv10_gap_without_spin_orbit_coupling_eV": 0.05, "spin_orbit_coupling_included": true, "bare_ionisation_energy_eV": 3.97, "bare_electron_affinity_eV": 3.9}, "film": {"formula": "AuSn4", "space_group": "Ccce", "lattice_lengths_A": [6.533, 11.803, 6.516], "face": "(010)", "cells_in_the_ending": 1, "outer_planes_before_relaxing": "Au, Sn₄ at 1.5 Å (the cut goes through a plane of Au₂, and leaves it partly filled, with Au)", "on_the_relaxed_bare_face": "each element's outermost atom lies at a depth of 0.0 Å for Au and 0.2 Å for Sn", "note": "The lattice lengths are the unstrained crystal's, and the bare levels the strained film's.", "bare_work_function_eV": 4.46}, "fit": "2 cells of AuSn₄(010) on 5 of LaP(100), with [10-1] along [01-3], in 91.5 Å² and 120 atoms; the film is strained by +3.8% and +3.5% in the plane and −4.2% along its normal", "values": {"electron_barrier_eV": -0.37, "hole_barrier_eV": 0.45, "work_of_separation_J_per_m2": 0.96, "shortest_distance_across_A": 2.42, "interface_dipole_eV": 0.94}, "standard_errors": {"electron_barrier_eV": 0.37, "hole_barrier_eV": 0.37, "interface_dipole_eV": 0.37}, "definitions": {"electron_barrier_eV": "The substrate's conduction edge less the Fermi level.", "hole_barrier_eV": "The Fermi level less the substrate's valence edge.", "work_of_separation_J_per_m2": "The energy to part the interface into two relaxed slabs, with the film still strained.", "shortest_distance_across_A": "The shortest distance between an atom of the substrate and one of the film.", "interface_dipole_eV": "How far joining raises the film's levels against the substrate's, from where a common vacuum level puts them.", "standard_errors": "Rough allowances for tied endings, a field in a slab, charge in r²SCAN's bands or a semimetal's gap on the k-mesh. They aren't statistical, and leave out the method's own error."}, "search": ["the learned potential PET-MAD, with D3's dispersion, relaxed 32 placings, and has a work of separation of 1.03 J/m² for this one", "LaP ends, before relaxing and in one cell of its face, in LaP, LaP at 3.0 Å", "AuSn₄ ends, before relaxing and in one cell of its face, in Au, Sn₄ at 1.5 Å (the cut goes through a plane of Au₂, and leaves it partly filled, with Au)"], "other_endings": [], "bonding": "shortest distance across 2.42 Å (Au–P, the film's atom first); contacts within 1.17 times their covalent radii and 0.7 Å of both atoms' shortest: Au–P 1.1 per nm² at 2.42 Å, Sn–P 4.4 per nm² at 2.74–2.77 Å, Au–La 1.1 per nm² at 3.07 Å, Sn–La 4.4 per nm² at 3.41–3.43 Å", "structure": {"cell_A": [[4.278, 8.556, 0.0], [-8.556, 4.278, 0.0], [0.0, 0.0, 46.08]], "symbols": "La P La P La P La P La P La P La P La P La P La P La P La P La P La P La P La P La P La P La P La P La P La P La P La P La P La P La P La P La P La P La P La P La P La P La P La P La P La P La P La P Au Sn Sn Sn Sn Sn Sn Sn Sn Au Au Sn Sn Sn Sn Sn Sn Sn Sn Au Au Sn Sn Sn Sn Sn Sn Sn Sn Au Au Sn Sn Sn Sn Sn Sn Sn Sn Au", "substrate_atoms": 80, "positions_from_the_learned_potential_A": [[-2.14, 6.43, 6.64], [-4.28, 4.29, 6.59], [-4.28, 4.29, 9.58], [-2.14, 6.42, 9.55], [-2.14, 6.42, 12.56], [-4.28, 4.28, 12.56], [-4.28, 4.28, 15.59], [-2.14, 6.42, 15.59], [-2.14, 6.42, 18.61], [-4.28, 4.28, 18.61], [-4.28, 4.28, 21.63], [-2.14, 6.42, 21.63], [-2.12, 6.4, 24.61], [-4.27, 4.26, 24.66], [-4.31, 4.27, 27.61], [-2.1, 6.37, 27.62], [-2.14, 10.71, 6.64], [-4.28, 8.56, 6.59], [-4.28, 8.56, 9.58], [-2.14, 10.7, 9.55], [-2.14, 10.69, 12.56], [-4.28, 8.56, 12.56], [-4.28, 8.56, 15.59], [-2.14, 10.69, 15.59], [-2.14, 10.69, 18.61], [-4.28, 8.56, 18.61], [-4.28, 8.56, 21.63], [-2.14, 10.69, 21.63], [-2.14, 10.67, 24.61], [-4.27, 8.56, 24.64], [-4.28, 8.49, 27.58], [-2.16, 10.63, 27.61], [-6.41, 6.43, 6.64], [-0.0, 0.01, 6.59], [0.0, 0.01, 9.58], [-6.42, 6.42, 9.55], [-6.42, 6.42, 12.56], [0.0, 0.0, 12.56], [0.0, 0.0, 15.59], [-6.42, 6.42, 15.59], [-6.42, 6.42, 18.61], [0.0, 0.0, 18.61], [0.0, 0.0, 21.63], [-6.42, 6.42, 21.63], [-6.41, 6.41, 24.55], [4.27, 8.54, 24.65], [0.01, 0.04, 27.59], [-6.41, 6.4, 27.36], [2.14, 6.43, 6.64], [-0.0, 4.29, 6.59], [0.0, 4.29, 9.58], [2.13, 6.42, 9.55], [2.14, 6.42, 12.56], [0.0, 4.28, 12.56], [0.0, 4.28, 15.59], [2.14, 6.42, 15.59], [2.14, 6.42, 18.61], [0.0, 4.28, 18.61], [0.0, 4.28, 21.63], [2.14, 6.42, 21.63], [2.14, 6.42, 24.61], [-0.01, 4.28, 24.66], [0.05, 4.25, 27.61], [2.17, 6.45, 27.61], [-2.14, 2.15, 6.64], [-0.0, 8.56, 6.59], [0.0, 8.56, 9.58], [-2.14, 2.14, 9.55], [-2.14, 2.14, 12.56], [0.0, 8.56, 12.56], [0.0, 8.56, 15.59], [-2.14, 2.14, 15.59], [-2.14, 2.14, 18.61], [0.0, 8.56, 18.61], [0.0, 8.56, 21.63], [-2.14, 2.14, 21.63], [-2.15, 2.13, 24.61], [-0.0, 8.55, 24.67], [0.01, 8.54, 27.68], [-2.17, 2.15, 27.62], [-2.12, 4.22, 39.49], [0.28, 3.01, 39.21], [-4.54, 5.44, 39.23], [-7.33, 4.49, 39.27], [-5.48, 8.23, 39.29], [-0.74, 3.54, 36.42], [-3.51, 4.93, 36.44], [-7.08, 5.01, 36.4], [-5.71, 7.74, 36.41], [-3.19, 7.44, 34.98], [-5.33, 3.16, 34.97], [-3.61, 12.02, 33.59], [-4.9, 9.29, 33.59], [0.78, 2.79, 33.58], [-5.02, 5.67, 33.59], [-7.71, 4.13, 30.83], [-5.14, 8.65, 30.82], [-0.15, 3.38, 30.89], [-4.13, 5.12, 30.89], [-6.42, 6.39, 29.79], [-4.26, 10.64, 39.49], [-1.85, 9.42, 39.21], [1.88, 7.58, 39.23], [-0.91, 6.63, 39.27], [-3.34, 1.82, 39.29], [-2.87, 9.95, 36.42], [2.9, 7.07, 36.44], [-0.66, 7.15, 36.4], [0.7, 9.88, 36.41], [-1.05, 1.02, 34.98], [1.09, 5.3, 34.97], [-1.39, 5.63, 33.49], [-2.83, 2.85, 33.5], [-1.39, 9.23, 33.41], [1.41, 7.8, 33.42], [-1.44, 6.19, 30.29], [-2.86, 2.32, 30.29], [-2.38, 9.99, 30.22], [2.37, 7.07, 30.23], [-0.01, 8.53, 30.82]], "relaxed_positions_A": [[-2.14, 6.43, 6.64], [-4.28, 4.29, 6.59], [-4.28, 4.29, 9.58], [-2.14, 6.42, 9.55], [-2.14, 6.42, 12.56], [-4.28, 4.28, 12.56], [-4.28, 4.28, 15.59], [-2.14, 6.42, 15.59], [-2.14, 6.42, 18.61], [-4.28, 4.28, 18.61], [-4.28, 4.28, 21.63], [-2.14, 6.42, 21.63], [-2.12, 6.4, 24.65], [-4.27, 4.26, 24.67], [-4.33, 4.3, 27.66], [-2.1, 6.37, 27.65], [-2.14, 10.71, 6.64], [-4.28, 8.56, 6.59], [-4.28, 8.56, 9.58], [-2.14, 10.7, 9.55], [-2.14, 10.69, 12.56], [-4.28, 8.56, 12.56], [-4.28, 8.56, 15.59], [-2.14, 10.69, 15.59], [-2.14, 10.69, 18.61], [-4.28, 8.56, 18.61], [-4.28, 8.56, 21.63], [-2.14, 10.69, 21.63], [-2.14, 10.67, 24.64], [-4.27, 8.55, 24.67], [-4.31, 8.49, 27.64], [-2.17, 10.64, 27.64], [-6.41, 6.43, 6.64], [-0.0, 0.01, 6.59], [0.0, 0.01, 9.58], [-6.42, 6.42, 9.55], [-6.42, 6.42, 12.56], [0.0, 0.0, 12.56], [0.0, 0.0, 15.59], [-6.42, 6.42, 15.59], [-6.42, 6.42, 18.61], [0.0, 0.0, 18.61], [0.0, 0.0, 21.63], [-6.42, 6.42, 21.63], [-6.42, 6.41, 24.58], [4.27, 8.55, 24.67], [0.03, 0.04, 27.64], [-6.42, 6.41, 27.37], [2.14, 6.43, 6.64], [-0.0, 4.29, 6.59], [0.0, 4.29, 9.58], [2.13, 6.42, 9.55], [2.14, 6.42, 12.56], [0.0, 4.28, 12.56], [0.0, 4.28, 15.59], [2.14, 6.42, 15.59], [2.14, 6.42, 18.61], [0.0, 4.28, 18.61], [0.0, 4.28, 21.63], [2.14, 6.42, 21.63], [2.14, 6.43, 24.64], [-0.0, 4.28, 24.67], [0.05, 4.23, 27.66], [2.17, 6.45, 27.64], [-2.14, 2.15, 6.64], [-0.0, 8.56, 6.59], [0.0, 8.56, 9.58], [-2.14, 2.14, 9.55], [-2.14, 2.14, 12.56], [0.0, 8.56, 12.56], [0.0, 8.56, 15.59], [-2.14, 2.14, 15.59], [-2.14, 2.14, 18.61], [0.0, 8.56, 18.61], [0.0, 8.56, 21.63], [-2.14, 2.14, 21.63], [-2.15, 2.14, 24.65], [0.0, 8.55, 24.67], [0.0, 8.54, 27.7], [-2.17, 2.17, 27.65], [-2.13, 4.24, 39.64], [0.28, 3.02, 39.36], [-4.55, 5.46, 39.37], [-7.34, 4.51, 39.41], [-5.49, 8.25, 39.43], [-0.74, 3.55, 36.57], [-3.52, 4.95, 36.58], [-7.09, 5.03, 36.54], [-5.72, 7.76, 36.55], [-3.2, 7.46, 35.12], [-5.34, 3.18, 35.11], [-3.63, 12.02, 33.73], [-4.9, 9.31, 33.73], [0.78, 2.81, 33.7], [-5.03, 5.68, 33.7], [-7.67, 4.16, 30.94], [-5.16, 8.63, 30.94], [-0.11, 3.39, 30.98], [-4.16, 5.12, 30.98], [-6.41, 6.39, 29.78], [-4.27, 10.66, 39.64], [-1.86, 9.44, 39.36], [1.87, 7.6, 39.37], [-0.92, 6.64, 39.41], [-3.35, 1.83, 39.43], [-2.88, 9.97, 36.57], [2.89, 7.09, 36.58], [-0.67, 7.17, 36.54], [0.69, 9.9, 36.55], [-1.06, 1.04, 35.12], [1.08, 5.32, 35.11], [-1.38, 5.67, 33.61], [-2.88, 2.82, 33.61], [-1.38, 9.22, 33.49], [1.4, 7.83, 33.49], [-1.45, 6.17, 30.33], [-2.83, 2.34, 30.33], [-2.39, 9.99, 30.29], [2.39, 7.08, 30.29], [0.0, 8.54, 30.78]], "largest_force_eV_per_A": 0.026}, "notes_on_the_results": {"warnings": ["r²SCAN all but closes LaP's gap, so its edges are less sure.", "The Fermi level has reached r²SCAN's own conduction band, whose carriers hold it back, so the barriers are less sure. The edges are read just behind the relaxed atoms.", "A negative barrier's size isn't reliable, since the edges were corrected after the charge had settled, and the k-mesh misses the band's extremum. It means that there is little or no barrier, and that the other is about the gap.", "The joined cell has rearranged, moving an atom of Au in AuSn₄ by 1.3 Å, and another search could end elsewhere."]}, "run_times": ["structure search with the learned potential PET-MAD and D3 (120 atoms): 210 s on 16 vCPUs (AMD EPYC).", "r²SCAN+rVV10 potentials and edges of a bulk crystal in our DFT code (2 atoms): 5 s on 16 vCPUs (AMD EPYC).", "HSE06 band edges of a bulk crystal in our DFT code (2 atoms): 6 s on 16 vCPUs (AMD EPYC).", "r²SCAN+rVV10 relaxation of a slab in our DFT code, 3 runs (40 to 120 atoms): 44 to 227 s each on 16 vCPUs (AMD EPYC).", "r²SCAN+rVV10 single point of a slab in our DFT code, 3 runs (40 to 120 atoms): 36 to 298 s each on 16 vCPUs (AMD EPYC)."]}